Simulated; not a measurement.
{"subject": "Diffusion of F along the Σ3 (110) twist boundary of Mo (bcc)", "series": ["Solutes and the host's own atoms diffusing along the Σ3 (110) twist boundary of Mo (bcc), in which the moving element changes", "Diffusion of F along grain boundaries of Mo (bcc), in which the boundary changes", "Diffusion of F along the Σ3 (110) twist boundary of metals, in which the host changes"], "method": "Plane-wave PAW r²SCAN, at a cutoff of 570 eV, with no spin–orbit coupling, zero-point energy, tunnelling or entropy. The periodic cell has 156 sites and one defect, 9.5 Å from its images. Its size is fixed, as are the atoms at its second boundary, 15.6 Å away on one side and 13.5 Å on the other side. The perfect crystal's cell has 128 sites, and meshes that are about as dense. A learned potential proposed the defect's forms and the hops between them, some of several atoms at once, within about 4.5 Å of the boundary. An optimiser of ours then relaxed on r²SCAN's forces the forms that might be lowest, and the forms and saddles of the lowest routes, aiming at 0.03 eV/Å, on 4 k-points and with a Gaussian smearing of 0.25 eV. Those runs had no spin. Hops in which atoms pass from site to site in a ring round the cell were left out. Each relaxed hop was traced from end to end, in steps that move no atom by more than about 1 Å, so a short one may have no points but its ends and its top. No frequencies were calculated. Each energy is a single point on 23 k-points, with a search for lower electronic states, extrapolated from a smearing of 0.15 eV. There the program solves a few k-points and interpolates to the rest, and the search's trials take a coarser mesh. The other methods are such single points on r²SCAN's deciding structures, on 23 k-points, scaled to their own volume of Mo: PBEsol (510 eV, lengths × 0.9932) and RPBE (510 eV, lengths × 1.008). Lengths, charges and moments are r²SCAN's. A route is a chain of hops that carries F on without end, at least partly along the named direction, and its migration barrier is its highest point over that defect's lowest form. A guest and its vacancy or extra atom travel together, within about half the cell's width, so routes on which they part are left out. Each activation energy counts from the lowest state in its own cell, so where the boundary binds the mover it can have a higher one than the crystal and still carry more. An activation energy adds the cost of forming that defect from the lowest state of F in the same cell, with the host's atoms taken from or given to the perfect crystal.", "known_errors": "In random cases without a gap, a second search, twice as hard and on another potential, changed the easiest direction's value by 0.03 eV on average (2% of the mean value), and by over 0.1 eV in 4 of 32, and the other direction's by 0.02 eV on average (1% of the mean value), and by over 0.1 eV in 3 of 32. In tests, mostly of metals' grain boundaries, a new search in a cell of about twice the area changed the easiest direction's value by 0.15 eV on average (8% of the mean value), and by over 0.1 eV in 7 of 12, and the other direction's by 0.13 eV on average (6% of the mean value), and by over 0.1 eV in 3 of 11. One ordered boundary or interface at 0 K isn't a real one, which is more disordered and has many routes.", "lab_check": "This sort missed its lab check, of activation energies in metals. Differences between guests in one metal were off by 0.41 eV, or 148% of their measured size. Differences between metals' self-diffusion were off by 0.50 eV, or 54% of their measured size. Most guests' measurements are of the triple product, which includes segregation, and were compared with the route's top over the guest in the perfect crystal. The median of three of our higher-energy boundaries stood for a polycrystal. Each was taken in its easiest direction, though a real polycrystal needs the harder ones too.", "clean_boundary": {"method": "r²SCAN", "crystal": "bcc", "sigma": 3, "disorientation_deg": 60.0, "energy_J_m2": 0.673, "excess_volume_A": 0.07, "work_of_separation_J_m2": 5.39, "roomiest_hole_radius_A": 1.93, "roomiest_hole_radius_in_the_bulk_A": 1.76, "repeat_in_coincidence_cells": 1, "found_by": "A search of 2,604 trials on interatomic potentials, ranked by the learned PET-MAD, varied the grains' slide, the boundary's number of atoms and its repeat, at the crystal's composition. r²SCAN relaxed the lowest candidates, and this is the lowest of those that ended soundly, or the simplest that ties with it."}, "in_the_perfect_crystal": [{"defect": "F on a site", "searched": {"PET-MAD": {"starts": 5, "forms": 1}, "r²SCAN": {"forms": 1}}, "forms": [{"form": "A", "F": {"neighbours_A": {"Mo": [2.16, 2.32, 2.32, 2.33, 2.33]}, "next_atom_beyond_those_A": 3.35, "Voronoi_volume_A3": 14.7, "from_the_nearest_Mo_site_A": 1.08, "Bader_charge_e": -0.79}, "over_the_lowest_form_eV": {"r²SCAN": 0.0}}], "lowest_form_over_the_lowest_state_of_F_here_eV": {"r²SCAN": 0.0, "PBEsol": 0.0, "RPBE": 0.0}}, {"defect": "F in place of Mo, with one Mo vacancy", "not_calculated": "The learned potential put this defect's forms, and any routes that it found, over 1 eV above another's."}, {"defect": "F as an interstitial", "searched": {"PET-MAD": {"starts": 18, "forms": 1, "paths": 12}, "r²SCAN": {"forms": 1, "paths": 4}}, "forms": [{"form": "A", "F": {"neighbours_A": {"Mo": [2.03, 2.03, 2.03, 2.04]}, "next_atom_beyond_those_A": 2.9, "Voronoi_volume_A3": 11.0, "Bader_charge_e": -0.82}, "over_the_lowest_form_eV": {"r²SCAN": 0.0}}], "lowest_form_over_the_lowest_state_of_F_here_eV": {"r²SCAN": 0.35, "PBEsol": 0.41, "RPBE": 0.51}, "main_hops": [{"hop": 1, "between_forms": ["A", "A"], "atoms_that_move_A": [["F", 1.58]], "F_at_the_top": {"neighbours_A": {"Mo": [1.99, 1.99, 2.07, 2.35, 2.36]}, "next_atom_beyond_those_A": 2.78, "Voronoi_volume_A3": 11.0, "Bader_charge_e": -0.83}, "top_over_its_two_ends_eV": {"r²SCAN": [0.22, 0.22]}, "top_over_the_lowest_form_eV": {"r²SCAN": 0.22}}], "lowest_route_in_any_direction": {"hops_in_a_repeat": 2, "repeat_A": 3.15, "highest_hop": 1, "migration_barrier_eV": {"r²SCAN": 0.22, "PBEsol": 0.24, "RPBE": 0.21}}}], "at_the_boundary": [{"defect": "F on a site", "searched": {"PET-MAD": {"starts": 28, "forms": 13}, "r²SCAN": {"forms": 5}}, "forms": [{"form": "A", "F": {"height_A": 0.56, "neighbours_A": {"Mo": [2.14, 2.29, 2.31, 2.35]}, "next_atom_beyond_those_A": 2.96, "Voronoi_volume_A3": 15.1, "from_the_nearest_Mo_site_A": 0.88, "Bader_charge_e": -0.79}, "over_the_lowest_form_eV": {"r²SCAN": 0.0}}, {"form": "B", "F": {"height_A": 0.6, "neighbours_A": {"Mo": [2.14, 2.31, 2.32, 2.32]}, "next_atom_beyond_those_A": 2.95, "Voronoi_volume_A3": 15.1, "from_the_nearest_Mo_site_A": 0.87, "Bader_charge_e": -0.79}, "over_the_lowest_form_eV": {"r²SCAN": 0.03}}, {"form": "C", "F": {"height_A": 0.59, "neighbours_A": {"Mo": [2.13, 2.28, 2.28, 2.39]}, "next_atom_beyond_those_A": 3.0, "Voronoi_volume_A3": 15.1, "from_the_nearest_Mo_site_A": 0.89, "Bader_charge_e": -0.79}, "over_the_lowest_form_eV": {"r²SCAN": 0.07}}], "lowest_form_over_the_lowest_state_of_F_here_eV": {"r²SCAN": 0.11, "PBEsol": 0.0, "RPBE": 0.0}}, {"defect": "F in place of Mo, with one Mo vacancy", "not_calculated": "The learned potential put this defect's forms, and any routes that it found, over 1 eV above another's."}, {"defect": "F as an interstitial", "searched": {"PET-MAD": {"starts": 156, "forms": 68, "paths": 757}, "r²SCAN": {"forms": 15, "paths": 19, "further_tops_looked_at": 30}}, "forms": [{"form": "A", "F": {"height_A": 0.13, "neighbours_A": {"Mo": [2.08, 2.09, 2.16, 2.17, 2.18]}, "next_atom_beyond_those_A": 2.65, "Voronoi_volume_A3": 10.8, "Bader_charge_e": -0.83}, "over_the_lowest_form_eV": {"r²SCAN": 0.0}}, {"form": "B", "F": {"height_A": 0.13, "neighbours_A": {"Mo": [2.08, 2.09, 2.16, 2.17, 2.2]}, "next_atom_beyond_those_A": 2.63, "Voronoi_volume_A3": 10.8, "Bader_charge_e": -0.83}, "over_the_lowest_form_eV": {"r²SCAN": 0.0}}, {"form": "C", "F": {"height_A": 0.15, "neighbours_A": {"Mo": [2.08, 2.09, 2.16, 2.18, 2.18]}, "next_atom_beyond_those_A": 2.64, "Voronoi_volume_A3": 10.8, "Bader_charge_e": -0.83}, "over_the_lowest_form_eV": {"r²SCAN": 0.01}}, {"form": "D", "F": {"height_A": 0.47, "neighbours_A": {"Mo": [2.03, 2.05, 2.05, 2.06]}, "next_atom_beyond_those_A": 2.87, "Voronoi_volume_A3": 11.3, "Bader_charge_e": -0.82}, "over_the_lowest_form_eV": {"r²SCAN": 0.36}}, {"form": "E", "F": {"height_A": 0.09, "neighbours_A": {"Mo": [2.02, 2.07, 2.12, 2.13]}, "next_atom_beyond_those_A": 2.43, "Voronoi_volume_A3": 11.0, "Bader_charge_e": -0.83}, "over_the_lowest_form_eV": {"r²SCAN": 0.51}}, {"form": "F", "F": {"height_A": 0.06, "neighbours_A": {"Mo": [2.02, 2.07, 2.13, 2.13]}, "next_atom_beyond_those_A": 2.43, "Voronoi_volume_A3": 11.0, "Bader_charge_e": -0.83}, "over_the_lowest_form_eV": {"r²SCAN": 0.53}}, {"form": "G", "F": {"height_A": 0.6, "neighbours_A": {"Mo": [2.04, 2.05, 2.05, 2.09]}, "next_atom_beyond_those_A": 2.8, "Voronoi_volume_A3": 11.6, "Bader_charge_e": -0.82}, "over_the_lowest_form_eV": {"r²SCAN": 0.53}}], "lowest_form_over_the_lowest_state_of_F_here_eV": {"r²SCAN": 0.0, "PBEsol": 0.02, "RPBE": 0.17}, "main_hops": [{"hop": 1, "between_forms": ["B", "E"], "atoms_that_move_A": [["F", 1.59]], "F_at_the_top": {"height_A": 0.29, "neighbours_A": {"Mo": [2.05, 2.06, 2.09]}, "next_atom_beyond_those_A": 2.32, "Voronoi_volume_A3": 11.0, "Bader_charge_e": -0.83}, "top_over_its_two_ends_eV": {"r²SCAN": [0.52, 0.01]}, "top_over_the_lowest_form_eV": {"r²SCAN": 0.52}}, {"hop": 2, "between_forms": ["A", "D"], "atoms_that_move_A": [["F", 1.27]], "F_at_the_top": {"height_A": 0.36, "neighbours_A": {"Mo": [2.04, 2.06, 2.07, 2.38, 2.48, 2.53]}, "next_atom_beyond_those_A": 2.96, "Voronoi_volume_A3": 11.1, "Bader_charge_e": -0.83}, "top_over_its_two_ends_eV": {"r²SCAN": [0.58, 0.22]}, "top_over_the_lowest_form_eV": {"r²SCAN": 0.58}}, {"hop": 3, "between_forms": ["E", "G"], "atoms_that_move_A": [["F", 1.53]], "F_at_the_top": {"height_A": 0.38, "neighbours_A": {"Mo": [2.03, 2.05, 2.08, 2.14]}, "next_atom_beyond_those_A": 2.52, "Voronoi_volume_A3": 11.3, "Bader_charge_e": -0.83}, "top_over_its_two_ends_eV": {"r²SCAN": [0.07, 0.05]}, "top_over_the_lowest_form_eV": {"r²SCAN": 0.59}}, {"hop": 4, "between_forms": ["E", "D"], "atoms_that_move_A": [["F", 1.38]], "F_at_the_top": {"height_A": 0.11, "neighbours_A": {"Mo": [2.01, 2.04, 2.05, 2.24, 2.49]}, "next_atom_beyond_those_A": 2.78, "Voronoi_volume_A3": 11.3, "Bader_charge_e": -0.83}, "top_over_its_two_ends_eV": {"r²SCAN": [0.09, 0.24]}, "top_over_the_lowest_form_eV": {"r²SCAN": 0.6}}, {"hop": 5, "between_forms": ["F", "B"], "atoms_that_move_A": [["F", 2.77]], "F_at_the_top": {"height_A": 0.14, "neighbours_A": {"Mo": [2.0, 2.04, 2.05, 2.23]}, "next_atom_beyond_those_A": 2.5, "Voronoi_volume_A3": 11.3, "Bader_charge_e": -0.83}, "top_over_its_two_ends_eV": {"r²SCAN": [0.09, 0.62]}, "top_over_the_lowest_form_eV": {"r²SCAN": 0.62}}, {"hop": 6, "between_forms": ["E", "G"], "atoms_that_move_A": [["F", 1.62]], "F_at_the_top": {"height_A": 0.31, "neighbours_A": {"Mo": [2.02, 2.04, 2.08, 2.21, 2.43]}, "next_atom_beyond_those_A": 2.89, "Voronoi_volume_A3": 11.3, "Bader_charge_e": -0.83}, "top_over_its_two_ends_eV": {"r²SCAN": [0.2, 0.18]}, "top_over_the_lowest_form_eV": {"r²SCAN": 0.72}}], "lowest_route_along_[1-12]": {"hops_in_a_repeat": 5, "repeat_A": {"[1-12]": 7.72, "[1-1-1]": 0.0}, "highest_hop": 5, "migration_barrier_eV": {"r²SCAN": 0.62, "PBEsol": 0.62, "RPBE": 0.54}}, "lowest_route_along_[1-1-1]": {"hops_in_a_repeat": 2, "repeat_A": {"[1-12]": 0.0, "[1-1-1]": 2.73}, "highest_hop": 6, "migration_barrier_eV": {"r²SCAN": 0.72, "PBEsol": 0.69, "RPBE": 0.63}}}], "result": {"in the perfect crystal": {"carried_in_r²SCAN_by": "F as an interstitial", "activation_energy_eV": {"r²SCAN": 0.57, "PBEsol": 0.65, "RPBE": 0.71}}, "along [1-12]": {"carried_in_r²SCAN_by": "F as an interstitial", "activation_energy_eV": {"r²SCAN": 0.62, "PBEsol": 0.64, "RPBE": 0.7}}, "along [1-1-1]": {"carried_in_r²SCAN_by": "F as an interstitial", "activation_energy_eV": {"r²SCAN": 0.72, "PBEsol": 0.71, "RPBE": 0.79}}, "segregation_energy_eV_negative_if_bound": {"r²SCAN": -0.83, "PBEsol": -0.69, "RPBE": -0.69}, "easiest_top_over_the_lowest_state_in_the_perfect_crystal_eV": {"r²SCAN": -0.21, "PBEsol": -0.06, "RPBE": 0.01}, "easiest_direction_less_the_perfect_crystal_eV": {"r²SCAN": 0.05, "PBEsol": -0.02, "RPBE": -0.01}, "agreement": "In r²SCAN, PBEsol and RPBE the difference is within 0.05 eV of zero.", "with_the_segregation_energy_counted": {"about": "That difference plus the segregation energy is the change in the activation energy of the flux of F, while it's dilute and in equilibrium with the perfect crystal. A strongly bound one soon fills its sites, and then gains less.", "easiest_direction_less_the_perfect_crystal_eV": {"r²SCAN": -0.78, "PBEsol": -0.71, "RPBE": -0.7}, "agreement": "The methods agree on the sign. In r²SCAN, PBEsol and RPBE that flux has a lower activation energy along the boundary. They span 0.08 eV, or 10% of the largest."}, "log10_rates": {"about": "The common logarithm of (kT/h) exp(−E/kT), per second, with that activation energy as E. The prefactor is assumed, and entropies and correlation are left out, so it may be off by a few powers of ten.", "at_100_C": {"easiest direction": {"r²SCAN": 4.5, "PBEsol": 4.2, "RPBE": 3.4, "spread": 1.1}, "perfect crystal": {"r²SCAN": 5.2, "PBEsol": 4.1, "RPBE": 3.3, "spread": 1.9}}, "at_400_C": {"easiest direction": {"r²SCAN": 8.5, "PBEsol": 8.4, "RPBE": 7.9, "spread": 0.6}, "perfect crystal": {"r²SCAN": 8.9, "PBEsol": 8.3, "RPBE": 7.8, "spread": 1.1}}}}, "structures": {"of": "F as an interstitial, at the boundary, relaxed in r²SCAN", "cell_A": [[7.7178, 5.4573, 0.0], [-7.7178, 5.4573, 0.0], [-1.2939, -1.0299, 29.1011]], "boundary_at_z_A": 14.55, "symbols": "Mo Mo Mo Mo Mo Mo Mo Mo Mo Mo Mo Mo Mo Mo Mo Mo Mo Mo Mo Mo Mo Mo Mo Mo Mo Mo Mo Mo Mo Mo Mo Mo Mo Mo Mo Mo Mo Mo Mo Mo Mo Mo Mo Mo Mo Mo Mo Mo Mo Mo Mo Mo Mo Mo Mo Mo Mo Mo Mo Mo Mo Mo Mo Mo Mo Mo Mo Mo Mo Mo Mo Mo Mo Mo Mo Mo Mo Mo Mo Mo Mo Mo Mo Mo Mo Mo Mo Mo Mo Mo Mo Mo Mo Mo Mo Mo Mo Mo Mo Mo Mo Mo Mo Mo Mo Mo Mo Mo Mo Mo Mo Mo Mo Mo Mo Mo Mo Mo Mo Mo Mo Mo Mo Mo Mo Mo Mo Mo Mo Mo Mo Mo Mo Mo Mo Mo Mo Mo Mo Mo Mo Mo Mo Mo Mo Mo Mo Mo Mo Mo Mo Mo Mo Mo Mo Mo F", "lowest_form_A": [[3.86, 1.38, 0.01], [6.44, 2.28, 0.08], [1.28, 0.44, 0.08], [3.84, 1.32, 26.81], [1.29, -0.52, 26.82], [6.42, 0.38, 26.88], [3.86, 4.11, 0.01], [6.44, 5.01, 0.08], [1.28, 3.16, 0.08], [3.84, 4.05, 26.81], [1.29, 2.2, 26.82], [6.42, 3.11, 26.88], [3.86, 6.83, 0.01], [6.44, 7.74, 0.08], [1.28, 5.89, 0.08], [3.84, 6.77, 26.81], [1.29, 4.93, 26.82], [6.42, 5.84, 26.88], [3.86, 9.56, 0.01], [6.44, 10.47, 0.08], [1.28, 8.62, 0.08], [3.84, 9.5, 26.81], [1.29, 7.66, 26.82], [6.42, 8.56, 26.88], [5.15, 0.45, 2.27], [2.58, 2.27, 2.27], [0.0, 1.36, 2.28], [3.86, 1.36, 4.48], [1.29, 0.44, 4.49], [6.43, 2.27, 4.49], [5.14, 0.44, 6.71], [0.0, 1.36, 6.71], [2.58, 2.26, 6.71], [1.29, 0.44, 8.94], [6.42, 2.26, 8.93], [3.86, 1.36, 8.94], [0.01, 1.36, 11.17], [2.58, 2.26, 11.16], [5.15, 0.44, 11.16], [6.44, -0.44, 13.38], [1.2, 0.26, 13.28], [4.02, 1.31, 13.37], [-0.1, 1.3, 15.73], [5.15, -0.52, 15.76], [2.63, 0.24, 15.85], [6.43, 0.4, 17.97], [1.29, -0.51, 17.96], [3.85, 1.31, 17.96], [-0.0, 1.31, 20.17], [2.57, 0.39, 20.18], [5.14, -0.5, 20.18], [1.28, -0.52, 22.41], [3.86, 1.31, 22.41], [6.43, 0.39, 22.41], [2.57, 0.4, 24.61], [-0.01, 1.31, 24.62], [5.14, -0.52, 24.62], [5.14, 3.18, 2.27], [2.58, 5.0, 2.27], [0.0, 4.09, 2.28], [3.86, 4.09, 4.48], [1.29, 3.18, 4.49], [6.43, 5.0, 4.49], [5.14, 3.18, 6.71], [0.0, 4.08, 6.72], [2.58, 4.99, 6.72], [1.29, 3.17, 8.94], [6.43, 5.0, 8.94], [3.86, 4.08, 8.94], [0.0, 4.09, 11.15], [2.6, 5.01, 11.16], [5.15, 3.18, 11.15], [6.45, 2.27, 13.36], [1.23, 3.32, 13.31], [3.89, 4.12, 13.43], [-0.02, 4.05, 15.71], [5.14, 2.24, 15.76], [2.58, 3.28, 15.85], [6.43, 3.13, 17.96], [1.28, 2.22, 17.96], [3.86, 4.05, 17.98], [-0.0, 4.04, 20.18], [2.57, 3.13, 20.18], [5.14, 2.22, 20.18], [1.28, 2.21, 22.41], [3.86, 4.04, 22.4], [6.43, 3.12, 22.41], [2.56, 3.12, 24.61], [-0.01, 4.03, 24.62], [5.14, 2.21, 24.62], [5.14, 5.91, 2.27], [2.58, 7.73, 2.27], [0.0, 6.82, 2.28], [3.86, 6.82, 4.49], [1.29, 5.9, 4.49], [6.43, 7.73, 4.49], [5.14, 5.9, 6.71], [0.0, 6.82, 6.71], [2.58, 7.72, 6.71], [1.29, 5.9, 8.94], [6.43, 7.72, 8.94], [3.86, 6.82, 8.94], [0.01, 6.81, 11.15], [2.58, 7.72, 11.16], [5.15, 5.9, 11.16], [6.43, 4.99, 13.36], [1.28, 5.9, 13.37], [3.87, 6.81, 13.44], [-0.01, 6.78, 15.69], [5.14, 4.96, 15.75], [2.58, 5.86, 15.76], [6.43, 5.86, 17.95], [1.26, 4.97, 17.98], [3.86, 6.77, 17.97], [-0.01, 6.77, 20.18], [2.57, 5.86, 20.18], [5.15, 4.95, 20.19], [1.28, 4.94, 22.41], [3.85, 6.77, 22.41], [6.43, 5.85, 22.41], [2.57, 5.85, 24.61], [-0.01, 6.76, 24.62], [5.14, 4.94, 24.62], [5.14, 8.64, 2.27], [2.58, 10.46, 2.27], [0.0, 9.54, 2.28], [3.86, 9.54, 4.48], [1.29, 8.63, 4.49], [6.43, 10.46, 4.49], [5.14, 8.63, 6.72], [0.0, 9.54, 6.71], [2.58, 10.45, 6.71], [1.29, 8.63, 8.93], [6.43, 10.45, 8.93], [3.86, 9.54, 8.94], [-0.02, 9.51, 11.12], [2.57, 10.44, 11.16], [5.15, 8.63, 11.17], [6.45, 7.74, 13.38], [1.28, 8.6, 13.37], [3.87, 9.52, 13.44], [-0.01, 9.5, 15.68], [5.13, 7.69, 15.76], [2.57, 8.56, 15.76], [6.43, 8.59, 17.97], [1.28, 7.68, 17.96], [3.87, 9.47, 18.0], [-0.01, 9.49, 20.18], [2.57, 8.58, 20.18], [5.15, 7.67, 20.19], [1.28, 7.67, 22.41], [3.86, 9.49, 22.41], [6.43, 8.58, 22.41], [2.56, 8.58, 24.61], [-0.01, 9.49, 24.62], [5.14, 7.67, 24.62], [-5.54, 7.15, 14.42]], "top_of_the_easiest_route_A": [[3.86, 1.38, 0.01], [6.44, 2.28, 0.08], [1.28, 0.44, 0.08], [3.84, 1.32, 26.81], [1.29, -0.52, 26.82], [6.42, 0.38, 26.88], [3.86, 4.11, 0.01], [6.44, 5.01, 0.08], [1.28, 3.16, 0.08], [3.84, 4.05, 26.81], [1.29, 2.2, 26.82], [6.42, 3.11, 26.88], [3.86, 6.83, 0.01], [6.44, 7.74, 0.08], [1.28, 5.89, 0.08], [3.84, 6.77, 26.81], [1.29, 4.93, 26.82], [6.42, 5.84, 26.88], [3.86, 9.56, 0.01], [6.44, 10.47, 0.08], [1.28, 8.62, 0.08], [3.84, 9.5, 26.81], [1.29, 7.66, 26.82], [6.42, 8.56, 26.88], [5.14, 0.44, 2.26], [2.57, 2.26, 2.26], [-0.0, 1.35, 2.28], [3.85, 1.34, 4.48], [1.28, 0.43, 4.49], [6.42, 2.26, 4.49], [5.13, 0.42, 6.7], [-0.01, 1.33, 6.71], [2.56, 2.24, 6.71], [1.27, 0.41, 8.93], [6.41, 2.24, 8.94], [3.83, 1.33, 8.93], [-0.02, 1.31, 11.14], [2.56, 2.23, 11.17], [5.11, 0.41, 11.13], [6.28, -0.64, 13.12], [1.28, 0.39, 13.37], [3.88, 1.33, 13.45], [0.02, 1.34, 15.69], [5.12, -0.45, 15.76], [2.62, 0.43, 15.75], [6.46, 0.45, 17.97], [1.32, -0.46, 17.97], [3.9, 1.36, 17.98], [0.02, 1.34, 20.18], [2.6, 0.42, 20.2], [5.18, -0.47, 20.18], [1.3, -0.49, 22.41], [3.87, 1.33, 22.41], [6.44, 0.42, 22.42], [2.58, 0.41, 24.61], [0.0, 1.32, 24.63], [5.15, -0.51, 24.63], [5.14, 3.17, 2.26], [2.57, 4.99, 2.26], [-0.0, 4.08, 2.28], [3.85, 4.07, 4.48], [1.28, 3.16, 4.48], [6.42, 4.98, 4.49], [5.13, 3.16, 6.71], [-0.01, 4.06, 6.7], [2.56, 4.97, 6.71], [1.27, 3.14, 8.93], [6.41, 4.96, 8.93], [3.84, 4.05, 8.94], [-0.02, 4.03, 11.12], [2.55, 4.96, 11.17], [5.12, 3.14, 11.17], [6.41, 2.32, 13.36], [1.27, 3.09, 13.36], [3.83, 4.04, 13.45], [0.08, 3.86, 15.82], [5.14, 2.31, 15.77], [2.6, 3.14, 15.77], [6.44, 3.2, 18.0], [1.33, 2.23, 18.0], [3.88, 4.08, 17.98], [0.02, 4.07, 20.18], [2.6, 3.16, 20.19], [5.17, 2.26, 20.19], [1.3, 2.23, 22.41], [3.87, 4.06, 22.41], [6.44, 3.15, 22.42], [2.58, 3.14, 24.62], [0.0, 4.04, 24.63], [5.15, 2.22, 24.63], [5.14, 5.9, 2.26], [2.57, 7.72, 2.26], [-0.01, 6.81, 2.28], [3.85, 6.8, 4.48], [1.28, 5.89, 4.49], [6.42, 7.71, 4.49], [5.13, 5.88, 6.71], [-0.02, 6.79, 6.71], [2.56, 7.7, 6.71], [1.27, 5.87, 8.93], [6.41, 7.68, 8.92], [3.83, 6.76, 8.92], [-0.03, 6.78, 11.15], [2.55, 7.69, 11.15], [5.12, 5.85, 11.16], [6.43, 4.97, 13.37], [1.33, 5.88, 13.32], [3.84, 6.76, 13.43], [0.11, 7.09, 15.86], [5.14, 5.01, 15.75], [2.62, 5.9, 15.76], [6.46, 5.9, 17.96], [1.31, 5.0, 17.96], [3.89, 6.82, 17.97], [0.02, 6.8, 20.19], [2.59, 5.89, 20.18], [5.16, 4.99, 20.19], [1.3, 4.96, 22.41], [3.88, 6.79, 22.41], [6.44, 5.88, 22.42], [2.58, 5.86, 24.62], [0.0, 6.77, 24.63], [5.15, 4.95, 24.62], [5.14, 8.63, 2.26], [2.57, 10.45, 2.26], [-0.0, 9.54, 2.28], [3.85, 9.53, 4.48], [1.28, 8.62, 4.48], [6.42, 10.44, 4.49], [5.12, 8.61, 6.71], [-0.02, 9.52, 6.71], [2.56, 10.42, 6.7], [1.27, 8.6, 8.93], [6.41, 10.42, 8.92], [3.84, 9.51, 8.93], [-0.01, 9.51, 11.14], [2.55, 10.42, 11.15], [5.08, 8.54, 11.1], [6.42, 7.66, 13.36], [1.26, 8.58, 13.36], [3.8, 9.48, 13.41], [0.03, 9.59, 15.7], [5.14, 7.73, 15.74], [2.63, 8.64, 15.75], [6.47, 8.62, 17.96], [1.33, 7.74, 18.0], [3.9, 9.55, 17.96], [0.02, 9.53, 20.19], [2.6, 8.62, 20.2], [5.17, 7.71, 20.19], [1.3, 7.69, 22.41], [3.87, 9.52, 22.41], [6.45, 8.6, 22.42], [2.58, 8.59, 24.61], [0.0, 9.5, 24.63], [5.15, 7.68, 24.63], [7.32, 0.04, 14.69]]}, "run_times": ["search for forms and paths on the learned potential PET-MAD, 23 runs (127 to 157 atoms): 2 to 1,205 s each on 8 vCPUs (AMD EPYC, Intel Xeon).", "search for forms and paths on the learned potential PET-MAD, 2 runs (155 to 157 atoms): 3,111 to 6,983 s each on 16 vCPUs (AMD EPYC, Intel Xeon).", "force constants on the learned potential PET-MAD, from which DFT's optimiser starts, 16 runs (156 to 157 atoms): 35 to 141 s each on 8 vCPUs (AMD EPYC, Intel Xeon).", "r²SCAN relaxations of forms, paths and saddles in the DFT code, 20 runs (156 to 157 atoms): 21 to 205 s each on one H100.", "r²SCAN single point, with a search for lower electronic states, in the DFT code, 16 runs (156 to 157 atoms): 72 to 91 s each on one H100.", "PBEsol stresses of the perfect crystal, for its lattice, in the DFT code (1 atoms): 5 s on 16 vCPUs (AMD EPYC).", "PBEsol single point, with a search for lower electronic states, in the DFT code, 7 runs (156 to 157 atoms): 33 to 41 s each on one H100.", "RPBE stresses of the perfect crystal, for its lattice, in the DFT code (1 atoms): 4 s on 16 vCPUs (AMD EPYC).", "RPBE single point, with a search for lower electronic states, in the DFT code, 7 runs (156 to 157 atoms): 34 to 39 s each on one H100.", "r²SCAN single point, with a search for lower electronic states, in the DFT code, 2 runs (128 to 156 atoms): 310 to 1,302 s each on 16 vCPUs (AMD EPYC).", "PBEsol single point, with a search for lower electronic states, in the DFT code, 2 runs (128 to 156 atoms): 219 to 1,185 s each on 16 vCPUs (AMD EPYC, Intel Xeon).", "RPBE single point, with a search for lower electronic states, in the DFT code, 2 runs (128 to 156 atoms): 174 to 1,299 s each on 16 vCPUs (AMD EPYC, Intel Xeon).", "r²SCAN relaxations of forms, paths and saddles in the DFT code, 5 runs (128 to 129 atoms): 167 to 775 s each on 16 vCPUs (AMD EPYC).", "r²SCAN single point, with a search for lower electronic states, in the DFT code, 3 runs (128 to 129 atoms): 37 to 40 s each on one H200.", "PBEsol single point, with a search for lower electronic states, in the DFT code, 3 runs (128 to 129 atoms): 29 to 32 s each on one H200.", "RPBE single point, with a search for lower electronic states, in the DFT code, 3 runs (128 to 129 atoms): 16 to 25 s each on one H200.", "r²SCAN relaxations of forms, paths and saddles in the DFT code, in which at least one calculation stopped for want of memory, 5 runs: 123 to 433 s each on 8 vCPUs (AMD EPYC).", "r²SCAN relaxations of forms, paths and saddles in the DFT code (129 atoms): 398 s on 32 vCPUs (AMD EPYC)."]}